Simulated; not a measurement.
{"series": "Pairs of Y on a site of Hf with a defect on a site of O in zircon-type HfSiO4, at the charge 0", "what_changes": "the partner", "about": "These values are gathered from the members' own records, and the series may have further members that aren't given here. A pair of members is compared in the methods that have both. The methods disagree on it if two put it in opposite orders, each by more than any stated margin, and it's otherwise too close to tell if one is within that margin. Signs are counted likewise. A percentage is null where the mean size is within the margin. Agreement between methods doesn't show that they're right.", "quantities": [{"quantity": "the relaxation volume, in Å³", "methods_and_checks": ["Plane-wave PAW DFT, from supercells' stresses, with each method on its own lattice. Against measurements, and as a share of their mean size, HSE06 missed the volumes of 12 dopants in Si, Ge, GaAs and diamond by 20% on average, the pressure shifts of 16 levels in Si, Ge, GaAs and InP by 19%, and the traceless dipoles of 6 defects in Si and diamond by 26%, with every clear sign right. Most of those levels' shifts are largely the band's own. No other host was checked, and so no oxide or nitride."], "members": [{"member": "F on a site of O", "HSE06": 8.7, "DD-r²SCAN": 8.5, "r²SCAN": 8.7, "HSEsol": 8.3}, {"member": "N on a site of O", "HSE06": 11.4, "DD-r²SCAN": 11.4, "r²SCAN": 11.3}], "agreement": {"margin": 0.7, "all methods": {"on_each_member's_sign": {"agree": 2, "disagree": 0}, "on_each_pair's_order": {"agree": 1, "disagree": 0}}, "DD-r²SCAN against HSE06": {"on_each_member's_sign": {"agree": 2, "disagree": 0}, "on_each_pair's_order": {"agree": 1, "disagree": 0}, "mean_difference": -0.1, "mean_absolute_difference_as_percent_of_the_mean_size": 1.0, "mean_absolute_difference_in_changes_between_members_as_percent_of_their_mean_size": 7.4}, "r²SCAN against HSE06": {"on_each_member's_sign": {"agree": 2, "disagree": 0}, "on_each_pair's_order": {"agree": 1, "disagree": 0}, "mean_difference": -0.05, "mean_absolute_difference_as_percent_of_the_mean_size": 0.5, "mean_absolute_difference_in_changes_between_members_as_percent_of_their_mean_size": 3.7}}}]}